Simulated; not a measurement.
{"material": "P6₃/mmc BN(0001) on Cm B₄C(010)", "family": "junctions of semiconductors and insulators", "design": {"substrate": "B4C", "film": "BN", "fit": 1}, "method": "One abrupt interface between two stoichiometric slabs in vacuum, at 0 K, with the film strained to the substrate. Indices are on the axes of each space group's standard setting. Each crystal was relaxed beforehand in r²SCAN+rVV10 in VASP. The learned potential PET-MAD ranked its faces and endings, and with D3 chose the arrangement, and but for magnetic metals and some other magnets set the film's thinning and inner displacements and each slab's far face, which DFT holds as they are. r²SCAN+rVV10 in our DFT code (PAW, 480 eV, dipole correction) relaxed up to 6 Å on each side of the interface, and the same atoms of each slab alone, for up to three pairs of endings. The values are those of the pair with the highest work of separation less the cost of its two cuts, which is the potential's less what the bare slabs gain in DFT. Band edges are those of the unstrained bulk crystals in HSE06, plus any spin–orbit shift from r²SCAN in VASP, lined up by the atoms' potentials in each slab's middle, and followed to the interface along any field there.", "check_against_measurements": {"summary": "The valence offsets were compared with published measurements on 103 pairs, whatever face was measured, and the conduction offsets on 40, many of them derived from measured gaps. They were 0.91 and 0.93 eV off (root mean square). Half of the valence offsets were within 0.38 eV, but 19 missed by over 1 eV, and the worst by 3.9 eV. Sorted afterwards, those with a face that is said to be made neutral by a partly filled plane, or with a warning of a field, did no better than predicting no change, and those with a gap of over 6 eV were about 1.2 eV off. The work and the dipole are unchecked. About a fifth of the library was added after this comparison: most of its magnets, ordered alloys and semimetals, every crystal of over 24 atoms, and those with Pr, Nd or a noble gas.", "properties": {"valence offset": {"bar": "missed, with a mean error in a change of 0.92 eV, against a bar of 0.35 and 1.76 for predicting no change", "least_change_taken_as_resolved": "0.95 eV"}, "conduction offset": {"bar": "missed, with a mean error in a change of 0.70 eV, against a bar of 0.35 and 1.42 for predicting no change", "least_change_taken_as_resolved": "0.95 eV"}}}, "warnings": ["B₄C is a small ordered cell, which stands for a crystal whose mixed atoms are usually disordered. Its gap and band edges may differ from a random one's by a few tenths of an eV.", "Real boron carbide's gap is much narrower than any ordered cell's.", "Nothing tests how far the two crystals would react in time, or whether this interface could be grown. Other faces, endings or oxygen contents can give very different values."], "caution": "Some of these results are doubtful; see the notes after them.", "substrate": {"formula": "B4C", "space_group": "Cm", "lattice_lengths_A": [8.747, 5.592, 5.041], "face": "(010)", "cells_in_the_ending": 1, "outer_planes_before_relaxing": "B, B₂ at 0.5 Å, B at 1.0 Å, B₄C₃ at 1.9 Å (the cut goes through a plane of B₂, and leaves it partly filled, with B)", "on_the_relaxed_bare_face": "each element's outermost atom lies at a depth of 0.0 Å for B and 1.5 Å for C", "hse06_gap_eV": 3.78, "r2scan_rvv10_gap_without_spin_orbit_coupling_eV": 3.19, "spin_orbit_coupling_included": false, "bare_ionisation_energy_eV": 6.12, "bare_electron_affinity_eV": 2.33}, "film": {"formula": "BN", "space_group": "P6_3/mmc", "lattice_lengths_A": [2.502, 2.502, 6.471], "face": "(0001)", "cells_in_the_ending": 1, "outer_planes_before_relaxing": "BN, BN at 3.2 Å", "on_the_relaxed_bare_face": "each element's outermost atom lies at a depth of 0.0 Å for N and 0.0 Å for B", "note": "The lattice lengths are the unstrained crystal's, and the bare levels the strained film's.", "hse06_gap_eV": 5.52, "r2scan_rvv10_gap_without_spin_orbit_coupling_eV": 4.72, "spin_orbit_coupling_included": false, "bare_ionisation_energy_eV": 6.74, "bare_electron_affinity_eV": 1.22}, "fit": "14 cells of BN(0001) on 2 of B₄C(010), with [11-20] along [001], in 77.3 Å² and 348 atoms; the film is strained by +2.2% and −0.4% in the plane and +0.6% along its normal", "values": {"valence_offset_eV": -0.9, "conduction_offset_eV": 0.83, "work_of_separation_J_per_m2": 0.26, "shortest_distance_across_A": 3.01, "interface_dipole_eV": -0.28, "alignment": "straddling (type I), with the lower conduction edge in B₄C and the higher valence edge in B₄C"}, "standard_errors": {}, "definitions": {"valence_offset_eV": "The film's valence edge less the substrate's.", "conduction_offset_eV": "The film's conduction edge less the substrate's.", "work_of_separation_J_per_m2": "The energy to part the interface into two relaxed slabs, with the film still strained.", "shortest_distance_across_A": "The shortest distance between an atom of the substrate and one of the film.", "interface_dipole_eV": "How far joining raises the film's levels against the substrate's, from where a common vacuum level puts them."}, "search": ["the learned potential PET-MAD, with D3's dispersion, relaxed 32 placings of 2 pairs of endings, and has a work of separation of 0.19 J/m² for this one", "B₄C ends, before relaxing and in one cell of its face, in B, B₂ at 0.5 Å, B at 1.0 Å, B₄C₃ at 1.9 Å (the cut goes through a plane of B₂, and leaves it partly filled, with B)", "BN ends, before relaxing and in one cell of its face, in BN, BN at 3.2 Å"], "other_endings": ["in the same DFT with B₄C ending in B₂, B₂ at 0.5 Å, B₄C₃ at 1.4 Å, B₂ at 2.3 Å, which ranks 0.38 J/m² behind: valence offset −0.96 eV, conduction offset +0.77 eV, dipole −0.27 eV and work of separation 0.22 J/m², with a bare ionisation energy of 6.05 eV for B₄C and N–B nearest across (its joined cell's furthest atom, of N, moved 0.55 Å; less sure, for next to no gap in the joined cell and states deep in a bare slab's gap)"], "bonding": "shortest distance across 3.01 Å (B–B, the film's atom first); contacts within 1.17 times their covalent radii and 0.7 Å of both atoms' shortest: none", "structure": {"cell_A": [[5.041, 0.0, 0.0], [1.661, 15.333, 0.0], [0.0, 0.0, 50.4]], "symbols": "B B B B B B B B C C C B B B B B B B B B B B B C C C B B B B B B B B B B B B C C C B B B B B B B B B B B B C C C B B B B B B B B B B B B C C C B B B B B B B B B B B B C C C B B B B B B B B B B B B C C C B B B B B B B B B B B B C C C B B B B B B B B B B B B C C C B B B B B B B B B B B B C C C B B B B B B B B B B B B C C C B B B B B B B B B B B B C C C B B B B B N B N B N B N B N B N B N B N B N B N B N B N B N B N B N B N B N B N B N B N B N B N B N B N B N B N B N B N B N B N B N B N B N B N B N B N B N B N B N B N B N B N B N B N B N B N B N B N B N B N B N B N B N B N B N B N B N B N B N B N B N B N B N B N B N B N B N B N B N B N B N B N B N B N B N B N B N B N B N B N B N B N B N B N", "substrate_atoms": 180, "positions_from_the_learned_potential_A": [[1.93, 0.16, 6.79], [1.65, 1.67, 7.04], [0.47, 0.52, 7.42], [2.95, 6.34, 7.53], [2.9, 3.9, 8.34], [5.44, 5.21, 8.45], [4.48, 6.66, 8.33], [3.05, 1.21, 7.89], [2.05, 5.29, 8.34], [4.32, 0.47, 8.28], [2.23, 2.49, 8.19], [2.96, 6.54, 9.29], [4.43, 4.03, 9.21], [5.05, 1.01, 9.64], [1.56, 1.95, 9.63], [4.43, 5.74, 9.8], [2.96, 4.85, 9.79], [1.53, 0.2, 10.17], [5.06, 2.73, 10.16], [5.87, 7.68, 11.08], [2.54, 1.42, 11.06], [1.57, 2.93, 11.08], [1.16, 5.31, 11.12], [4.18, 1.49, 11.06], [2.23, 4.37, 11.12], [5.15, 6.28, 11.11], [5.07, 2.73, 11.98], [1.53, 0.19, 11.99], [2.97, 4.85, 12.44], [4.47, 5.76, 12.45], [1.54, 1.92, 12.5], [5.08, 1.02, 12.52], [4.47, 4.02, 12.97], [2.97, 6.57, 12.98], [2.94, 3.83, 13.88], [5.47, 5.25, 13.88], [4.5, 6.77, 13.88], [3.26, 1.49, 13.88], [2.08, 5.34, 13.88], [4.35, 0.56, 13.88], [2.2, 2.44, 13.88], [2.97, 6.57, 14.78], [4.47, 4.02, 14.78], [5.08, 1.02, 15.24], [1.54, 1.92, 15.25], [4.47, 5.76, 15.3], [2.97, 4.85, 15.31], [1.53, 0.19, 15.76], [5.07, 2.73, 15.77], [5.87, 7.66, 16.67], [2.53, 1.42, 16.67], [1.57, 2.94, 16.67], [1.15, 5.32, 16.67], [4.19, 1.51, 16.67], [2.24, 4.39, 16.67], [5.13, 6.27, 16.67], [5.07, 2.73, 17.57], [1.53, 0.19, 17.58], [2.97, 4.85, 18.03], [4.47, 5.76, 18.05], [1.54, 1.92, 18.09], [5.08, 1.02, 18.11], [4.47, 4.02, 18.56], [2.97, 6.57, 18.57], [2.93, 3.84, 19.46], [5.48, 5.26, 19.49], [4.5, 6.76, 19.47], [3.26, 1.47, 19.43], [2.07, 5.32, 19.48], [4.34, 0.53, 19.43], [2.21, 2.45, 19.44], [2.95, 6.56, 20.39], [4.47, 4.04, 20.38], [5.07, 1.01, 20.75], [1.49, 1.9, 20.75], [4.5, 5.79, 20.92], [2.95, 4.84, 20.91], [1.49, 0.19, 21.33], [5.06, 2.7, 21.26], [5.83, 7.73, 22.2], [2.5, 1.38, 22.09], [1.53, 2.82, 22.21], [0.93, 5.04, 22.66], [4.15, 1.45, 22.2], [2.2, 4.29, 22.26], [5.17, 6.33, 22.37], [5.05, 2.49, 23.02], [3.4, 4.35, 23.12], [4.58, 5.49, 23.51], [4.87, 3.97, 23.73], [2.77, 7.82, 6.79], [2.48, 9.33, 7.04], [1.3, 8.18, 7.42], [3.78, 14.01, 7.53], [3.73, 11.56, 8.34], [6.27, 12.88, 8.45], [5.31, 14.32, 8.33], [3.88, 8.88, 7.89], [2.88, 12.96, 8.34], [5.15, 8.13, 8.28], [3.06, 10.16, 8.19], [3.8, 14.2, 9.29], [5.26, 11.69, 9.21], [5.88, 8.68, 9.64], [2.39, 9.62, 9.63], [5.26, 13.41, 9.8], [3.79, 12.52, 9.79], [2.36, 7.87, 10.17], [5.89, 10.4, 10.16], [5.04, 0.01, 11.08], [3.37, 9.09, 11.06], [2.4, 10.59, 11.08], [1.99, 12.98, 11.12], [5.01, 9.16, 11.06], [3.06, 12.03, 11.12], [5.98, 13.95, 11.11], [5.9, 10.4, 11.98], [2.36, 7.86, 11.99], [3.81, 12.52, 12.44], [5.3, 13.42, 12.45], [2.37, 9.59, 12.5], [5.91, 8.68, 12.52], [5.3, 11.69, 12.97], [3.8, 14.23, 12.98], [3.77, 11.5, 13.88], [6.3, 12.92, 13.88], [5.33, 14.44, 13.88], [4.09, 9.15, 13.88], [2.91, 13.01, 13.88], [5.18, 8.22, 13.88], [3.03, 10.1, 13.88], [3.8, 14.23, 14.78], [5.3, 11.69, 14.78], [5.91, 8.68, 15.24], [2.37, 9.59, 15.25], [5.3, 13.42, 15.3], [3.81, 12.52, 15.31], [2.36, 7.86, 15.76], [5.9, 10.4, 15.77], [6.7, 15.33, 16.67], [3.36, 9.08, 16.67], [2.4, 10.6, 16.67], [1.98, 12.99, 16.67], [5.02, 9.17, 16.67], [3.07, 12.06, 16.67], [5.96, 13.93, 16.67], [5.9, 10.4, 17.57], [2.36, 7.86, 17.58], [3.81, 12.52, 18.03], [5.3, 13.42, 18.05], [2.37, 9.59, 18.09], [5.91, 8.68, 18.11], [5.3, 11.69, 18.56], [3.8, 14.23, 18.57], [3.76, 11.51, 19.46], [6.31, 12.92, 19.49], [5.34, 14.42, 19.47], [4.09, 9.14, 19.43], [2.91, 12.99, 19.48], [5.17, 8.2, 19.43], [3.04, 10.11, 19.44], [3.78, 14.22, 20.39], [5.3, 11.7, 20.37], [5.9, 8.68, 20.75], [2.32, 9.57, 20.74], [5.33, 13.45, 20.92], [3.78, 12.51, 20.91], [2.32, 7.86, 21.33], [5.9, 10.36, 21.26], [5.0, 0.06, 22.2], [3.33, 9.05, 22.08], [2.37, 10.49, 22.21], [1.77, 12.71, 22.66], [4.98, 9.12, 22.2], [3.04, 11.96, 22.26], [6.0, 13.99, 22.37], [5.88, 10.16, 23.02], [4.24, 12.01, 23.12], [5.42, 13.15, 23.52], [5.71, 11.64, 23.74], [4.9, 5.52, 43.61], [1.14, 6.25, 43.61], [1.18, 6.25, 40.26], [4.94, 5.52, 40.26], [4.93, 5.52, 36.88], [1.16, 6.25, 36.88], [1.16, 6.25, 33.62], [4.93, 5.51, 33.62], [4.94, 5.52, 30.25], [1.17, 6.25, 30.25], [1.24, 6.27, 26.9], [5.0, 5.54, 26.94], [3.59, 3.33, 43.61], [4.86, 4.06, 43.61], [4.9, 4.06, 40.26], [3.63, 3.33, 40.26], [3.61, 3.33, 36.88], [4.88, 4.06, 36.88], [4.88, 4.06, 33.62], [3.61, 3.32, 33.62], [3.62, 3.33, 30.24], [4.89, 4.06, 30.25], [4.96, 4.08, 26.91], [3.69, 3.35, 26.9], [2.27, 1.14, 43.61], [3.54, 1.87, 43.61], [3.58, 1.87, 40.26], [2.31, 1.14, 40.26], [2.29, 1.14, 36.88], [3.56, 1.87, 36.88], [3.57, 1.87, 33.62], [2.29, 1.13, 33.62], [2.3, 1.14, 30.24], [3.57, 1.87, 30.24], [3.64, 1.89, 26.87], [2.37, 1.16, 26.86], [2.38, 5.52, 43.61], [3.66, 6.25, 43.61], [3.7, 6.25, 40.26], [2.42, 5.52, 40.26], [2.41, 5.52, 36.88], [3.68, 6.25, 36.88], [3.68, 6.25, 33.62], [2.41, 5.51, 33.62], [2.42, 5.52, 30.25], [3.69, 6.25, 30.25], [3.76, 6.27, 26.9], [2.48, 5.54, 26.89], [1.07, 3.33, 43.61], [2.34, 4.06, 43.61], [2.38, 4.06, 40.26], [1.11, 3.33, 40.26], [1.09, 3.33, 36.88], [2.36, 4.06, 36.88], [2.36, 4.06, 33.62], [1.09, 3.32, 33.62], [1.1, 3.33, 30.25], [2.37, 4.06, 30.25], [2.44, 4.08, 26.9], [1.17, 3.35, 26.9], [4.79, 1.14, 43.61], [1.02, 1.87, 43.61], [1.06, 1.87, 40.26], [4.83, 1.14, 40.26], [4.81, 1.14, 36.88], [1.04, 1.87, 36.88], [1.05, 1.87, 33.62], [4.82, 1.13, 33.62], [4.82, 1.14, 30.24], [1.05, 1.87, 30.24], [1.12, 1.89, 26.87], [4.89, 1.16, 26.87], [5.13, 14.28, 43.61], [6.41, 15.01, 43.61], [6.45, 15.01, 40.26], [5.17, 14.28, 40.26], [5.16, 14.28, 36.88], [6.43, 15.01, 36.88], [6.43, 15.01, 33.62], [5.16, 14.28, 33.62], [5.16, 14.28, 30.25], [6.44, 15.01, 30.24], [6.5, 15.03, 26.88], [5.23, 14.3, 26.9], [3.82, 12.09, 43.61], [5.09, 12.82, 43.61], [5.13, 12.82, 40.26], [3.86, 12.09, 40.26], [3.84, 12.09, 36.88], [5.11, 12.82, 36.88], [5.11, 12.82, 33.62], [3.84, 12.09, 33.62], [3.85, 12.09, 30.25], [5.12, 12.82, 30.25], [5.19, 12.84, 26.93], [3.92, 12.11, 26.93], [2.61, 14.28, 43.61], [3.89, 15.01, 43.61], [3.93, 15.01, 40.26], [2.65, 14.28, 40.26], [2.64, 14.28, 36.88], [3.91, 15.01, 36.88], [3.91, 15.01, 33.62], [2.64, 14.28, 33.62], [2.64, 14.28, 30.24], [3.92, 15.01, 30.24], [3.98, 15.03, 26.88], [2.71, 14.3, 26.88], [6.34, 12.09, 43.61], [2.57, 12.82, 43.61], [2.61, 12.82, 40.26], [1.34, 12.09, 40.26], [1.32, 12.09, 36.88], [2.59, 12.82, 36.88], [2.59, 12.82, 33.62], [1.32, 12.09, 33.62], [1.33, 12.09, 30.25], [2.6, 12.82, 30.25], [2.67, 12.84, 26.92], [1.4, 12.11, 26.96], [5.02, 9.9, 43.61], [1.25, 10.63, 43.61], [1.29, 10.63, 40.26], [5.06, 9.9, 40.26], [5.04, 9.9, 36.88], [1.27, 10.63, 36.88], [1.28, 10.63, 33.62], [5.04, 9.9, 33.62], [5.05, 9.9, 30.25], [1.28, 10.63, 30.25], [1.35, 10.65, 26.91], [5.12, 9.92, 26.9], [3.7, 7.71, 43.61], [4.97, 8.44, 43.61], [5.01, 8.44, 40.26], [3.74, 7.71, 40.26], [3.72, 7.71, 36.88], [5.0, 8.44, 36.88], [5.0, 8.44, 33.62], [3.73, 7.7, 33.62], [3.73, 7.71, 30.24], [5.01, 8.44, 30.25], [5.08, 8.46, 26.87], [3.8, 7.73, 26.87], [2.5, 9.9, 43.61], [3.77, 10.63, 43.61], [3.81, 10.63, 40.26], [2.54, 9.9, 40.26], [2.52, 9.9, 36.88], [3.79, 10.63, 36.88], [3.8, 10.63, 33.62], [2.52, 9.9, 33.62], [2.53, 9.9, 30.25], [3.8, 10.63, 30.25], [3.87, 10.65, 26.9], [2.6, 9.92, 26.88], [1.18, 7.71, 43.61], [2.45, 8.44, 43.61], [2.49, 8.44, 40.26], [1.22, 7.71, 40.26], [1.2, 7.71, 36.88], [2.48, 8.44, 36.88], [2.48, 8.44, 33.62], [1.21, 7.7, 33.62], [1.21, 7.71, 30.24], [2.48, 8.44, 30.25], [2.55, 8.46, 26.87], [1.28, 7.73, 26.87]], "relaxed_positions_A": [[1.93, 0.16, 6.79], [1.65, 1.67, 7.04], [0.47, 0.52, 7.42], [2.95, 6.34, 7.53], [2.9, 3.9, 8.34], [5.44, 5.21, 8.45], [4.48, 6.66, 8.33], [3.05, 1.21, 7.89], [2.05, 5.29, 8.34], [4.32, 0.47, 8.28], [2.23, 2.49, 8.19], [2.96, 6.54, 9.29], [4.43, 4.03, 9.21], [5.05, 1.01, 9.64], [1.56, 1.95, 9.63], [4.43, 5.74, 9.8], [2.96, 4.85, 9.79], [1.53, 0.2, 10.17], [5.06, 2.73, 10.16], [5.87, 7.68, 11.08], [2.54, 1.42, 11.06], [1.57, 2.93, 11.08], [1.16, 5.31, 11.12], [4.18, 1.49, 11.06], [2.23, 4.37, 11.12], [5.15, 6.28, 11.11], [5.07, 2.73, 11.98], [1.53, 0.19, 11.99], [2.97, 4.85, 12.44], [4.47, 5.76, 12.45], [1.54, 1.92, 12.5], [5.08, 1.02, 12.52], [4.47, 4.02, 12.97], [2.97, 6.57, 12.98], [2.94, 3.83, 13.88], [5.47, 5.25, 13.88], [4.5, 6.77, 13.88], [3.26, 1.49, 13.88], [2.08, 5.34, 13.88], [4.35, 0.56, 13.88], [2.2, 2.44, 13.88], [2.97, 6.57, 14.78], [4.47, 4.02, 14.78], [5.08, 1.02, 15.24], [1.54, 1.92, 15.25], [4.47, 5.76, 15.3], [2.97, 4.85, 15.31], [1.53, 0.19, 15.76], [5.07, 2.73, 15.77], [5.87, 7.66, 16.67], [2.53, 1.42, 16.67], [1.57, 2.94, 16.67], [1.15, 5.32, 16.67], [4.19, 1.51, 16.67], [2.24, 4.39, 16.67], [5.13, 6.27, 16.67], [5.07, 2.73, 17.57], [1.53, 0.19, 17.58], [2.97, 4.85, 18.03], [4.47, 5.76, 18.05], [1.54, 1.92, 18.09], [5.08, 1.02, 18.11], [4.47, 4.02, 18.56], [2.97, 6.57, 18.57], [2.94, 3.85, 19.48], [5.48, 5.26, 19.48], [4.5, 6.76, 19.47], [3.23, 1.48, 19.44], [2.08, 5.34, 19.49], [4.32, 0.54, 19.42], [2.21, 2.46, 19.45], [2.96, 6.56, 20.39], [4.47, 4.05, 20.38], [5.06, 1.01, 20.73], [1.49, 1.91, 20.75], [4.51, 5.78, 20.93], [2.96, 4.85, 20.94], [1.49, 0.19, 21.31], [5.08, 2.71, 21.24], [5.85, 7.72, 22.2], [2.48, 1.37, 22.12], [1.51, 2.81, 22.24], [1.02, 5.04, 22.83], [4.12, 1.44, 22.2], [2.26, 4.3, 22.33], [5.21, 6.31, 22.37], [4.97, 2.54, 22.99], [3.48, 4.21, 23.2], [4.61, 5.47, 23.49], [4.94, 4.0, 23.82], [2.77, 7.82, 6.79], [2.48, 9.33, 7.04], [1.3, 8.18, 7.42], [3.78, 14.01, 7.53], [3.73, 11.56, 8.34], [6.27, 12.88, 8.45], [5.31, 14.32, 8.33], [3.88, 8.88, 7.89], [2.88, 12.96, 8.34], [5.15, 8.13, 8.28], [3.06, 10.16, 8.19], [3.8, 14.2, 9.29], [5.26, 11.69, 9.21], [5.88, 8.68, 9.64], [2.39, 9.62, 9.63], [5.26, 13.41, 9.8], [3.79, 12.52, 9.79], [2.36, 7.87, 10.17], [5.89, 10.4, 10.16], [5.04, 0.01, 11.08], [3.37, 9.09, 11.06], [2.4, 10.59, 11.08], [1.99, 12.98, 11.12], [5.01, 9.16, 11.06], [3.06, 12.03, 11.12], [5.98, 13.95, 11.11], [5.9, 10.4, 11.98], [2.36, 7.86, 11.99], [3.81, 12.52, 12.44], [5.3, 13.42, 12.45], [2.37, 9.59, 12.5], [5.91, 8.68, 12.52], [5.3, 11.69, 12.97], [3.8, 14.23, 12.98], [3.77, 11.5, 13.88], [6.3, 12.92, 13.88], [5.33, 14.44, 13.88], [4.09, 9.15, 13.88], [2.91, 13.01, 13.88], [5.18, 8.22, 13.88], [3.03, 10.1, 13.88], [3.8, 14.23, 14.78], [5.3, 11.69, 14.78], [5.91, 8.68, 15.24], [2.37, 9.59, 15.25], [5.3, 13.42, 15.3], [3.81, 12.52, 15.31], [2.36, 7.86, 15.76], [5.9, 10.4, 15.77], [6.7, 15.33, 16.67], [3.36, 9.08, 16.67], [2.4, 10.6, 16.67], [1.98, 12.99, 16.67], [5.02, 9.17, 16.67], [3.07, 12.06, 16.67], [5.96, 13.93, 16.67], [5.9, 10.4, 17.57], [2.36, 7.86, 17.58], [3.81, 12.52, 18.03], [5.3, 13.42, 18.05], [2.37, 9.59, 18.09], [5.91, 8.68, 18.11], [5.3, 11.69, 18.56], [3.8, 14.23, 18.57], [3.77, 11.52, 19.48], [6.31, 12.93, 19.48], [5.33, 14.43, 19.47], [4.06, 9.14, 19.44], [2.91, 13.01, 19.49], [5.15, 8.21, 19.42], [3.04, 10.13, 19.45], [3.79, 14.23, 20.39], [5.3, 11.72, 20.38], [5.9, 8.68, 20.74], [2.32, 9.57, 20.75], [5.34, 13.45, 20.93], [3.79, 12.52, 20.94], [2.32, 7.86, 21.31], [5.91, 10.38, 21.24], [5.02, 0.06, 22.2], [3.31, 9.04, 22.12], [2.34, 10.48, 22.24], [1.85, 12.71, 22.83], [4.95, 9.11, 22.2], [3.09, 11.97, 22.33], [6.04, 13.98, 22.37], [5.81, 10.21, 22.99], [4.31, 11.88, 23.2], [5.44, 13.14, 23.49], [5.77, 11.67, 23.82], [4.93, 5.52, 43.37], [1.16, 6.25, 43.37], [1.2, 6.25, 40.03], [4.97, 5.52, 40.03], [4.95, 5.52, 36.64], [1.18, 6.25, 36.64], [1.19, 6.25, 33.39], [4.96, 5.51, 33.39], [4.9, 5.52, 30.1], [1.13, 6.25, 30.11], [1.17, 6.23, 26.82], [4.93, 5.51, 26.85], [3.61, 3.33, 43.37], [4.89, 4.06, 43.37], [4.92, 4.06, 40.03], [3.65, 3.33, 40.03], [3.64, 3.33, 36.64], [4.91, 4.06, 36.64], [4.91, 4.06, 33.39], [3.64, 3.32, 33.39], [3.58, 3.33, 30.1], [4.86, 4.06, 30.1], [4.9, 4.05, 26.83], [3.62, 3.32, 26.82], [2.29, 1.14, 43.37], [3.57, 1.87, 43.37], [3.61, 1.87, 40.03], [2.34, 1.14, 40.03], [2.32, 1.14, 36.64], [3.59, 1.87, 36.64], [3.59, 1.87, 33.39], [2.32, 1.13, 33.39], [2.27, 1.14, 30.1], [3.54, 1.87, 30.1], [3.58, 1.86, 26.79], [2.31, 1.12, 26.77], [2.41, 5.52, 43.37], [3.68, 6.25, 43.37], [3.72, 6.25, 40.03], [2.45, 5.52, 40.03], [2.43, 5.52, 36.64], [3.7, 6.25, 36.64], [3.71, 6.25, 33.39], [2.43, 5.51, 33.39], [2.38, 5.52, 30.1], [3.66, 6.25, 30.11], [3.69, 6.24, 26.82], [2.42, 5.5, 26.81], [1.09, 3.33, 43.37], [2.36, 4.06, 43.37], [2.4, 4.06, 40.03], [1.13, 3.33, 40.03], [1.11, 3.33, 36.64], [2.39, 4.06, 36.64], [2.39, 4.06, 33.39], [1.12, 3.32, 33.39], [1.07, 3.33, 30.1], [2.34, 4.06, 30.1], [2.37, 4.04, 26.82], [1.1, 3.31, 26.81], [4.82, 1.14, 43.37], [1.05, 1.87, 43.37], [1.09, 1.87, 40.03], [4.86, 1.14, 40.03], [4.84, 1.14, 36.64], [1.07, 1.87, 36.64], [1.07, 1.87, 33.39], [4.84, 1.13, 33.39], [4.79, 1.14, 30.1], [1.02, 1.87, 30.1], [1.06, 1.85, 26.78], [4.82, 1.12, 26.77], [5.16, 14.28, 43.37], [6.43, 15.01, 43.37], [6.47, 15.02, 40.03], [5.2, 14.28, 40.03], [5.18, 14.28, 36.64], [6.45, 15.01, 36.64], [6.46, 15.01, 33.39], [5.18, 14.28, 33.39], [5.14, 14.28, 30.1], [6.41, 15.01, 30.1], [6.44, 14.99, 26.78], [5.17, 14.27, 26.78], [3.84, 12.09, 43.37], [5.11, 12.82, 43.37], [5.15, 12.82, 40.03], [3.88, 12.09, 40.03], [3.86, 12.09, 36.64], [5.14, 12.82, 36.64], [5.14, 12.82, 33.39], [3.87, 12.09, 33.39], [3.82, 12.09, 30.1], [5.09, 12.82, 30.1], [5.13, 12.81, 26.82], [3.85, 12.08, 26.83], [2.64, 14.28, 43.37], [3.91, 15.01, 43.37], [3.95, 15.02, 40.03], [2.68, 14.28, 40.03], [2.66, 14.28, 36.64], [3.93, 15.01, 36.64], [3.94, 15.01, 33.39], [2.66, 14.28, 33.39], [2.62, 14.28, 30.1], [3.89, 15.01, 30.1], [3.92, 15.0, 26.77], [2.65, 14.26, 26.78], [6.36, 12.09, 43.37], [2.59, 12.82, 43.37], [2.63, 12.82, 40.03], [1.36, 12.09, 40.03], [1.34, 12.09, 36.64], [2.62, 12.82, 36.64], [2.62, 12.82, 33.39], [1.35, 12.09, 33.39], [1.3, 12.09, 30.1], [2.57, 12.82, 30.1], [2.6, 12.8, 26.83], [1.33, 12.07, 26.86], [5.04, 9.9, 43.37], [1.28, 10.63, 43.37], [1.32, 10.63, 40.03], [5.09, 9.9, 40.03], [5.07, 9.9, 36.64], [1.3, 10.63, 36.64], [1.3, 10.63, 33.39], [5.07, 9.9, 33.39], [5.02, 9.9, 30.11], [1.25, 10.63, 30.11], [1.29, 10.61, 26.83], [5.05, 9.89, 26.82], [3.73, 7.71, 43.37], [5.0, 8.44, 43.37], [5.04, 8.44, 40.03], [3.77, 7.71, 40.03], [3.75, 7.71, 36.64], [5.02, 8.44, 36.64], [5.03, 8.44, 33.39], [3.75, 7.71, 33.39], [3.7, 7.71, 30.11], [4.97, 8.44, 30.11], [5.01, 8.43, 26.81], [3.74, 7.7, 26.8], [2.52, 9.9, 43.37], [3.8, 10.63, 43.37], [3.84, 10.63, 40.03], [2.56, 9.9, 40.03], [2.55, 9.9, 36.64], [3.82, 10.63, 36.64], [3.82, 10.63, 33.39], [2.55, 9.9, 33.39], [2.5, 9.9, 30.11], [3.77, 10.63, 30.11], [3.81, 10.62, 26.82], [2.54, 9.88, 26.81], [1.21, 7.71, 43.37], [2.48, 8.44, 43.37], [2.52, 8.44, 40.03], [1.25, 7.71, 40.03], [1.23, 7.71, 36.64], [2.5, 8.44, 36.64], [2.5, 8.44, 33.39], [1.23, 7.71, 33.39], [1.18, 7.71, 30.11], [2.45, 8.44, 30.11], [2.49, 8.42, 26.8], [1.21, 7.69, 26.8]], "largest_force_eV_per_A": 0.218}, "notes_on_the_results": {"warnings": ["Alone, the slab of B₄C has states deep in its gap, as a face that isn't fully reconstructed does. Its bare levels, the dipole and the work may therefore be far from a real surface's, and so may the line-up where the crystals hardly bond."]}, "run_times": ["structure search with the learned potential PET-MAD and D3 (348 atoms): 1,718 s on 16 vCPUs (AMD EPYC).", "r²SCAN+rVV10 potentials and edges of a bulk crystal in our DFT code, 2 runs (4 to 15 atoms): 3 to 5 s each on 16 vCPUs (AMD EPYC).", "HSE06 band edges of a bulk crystal in our DFT code, 2 runs (4 to 15 atoms): 4 to 6 s each on 16 vCPUs (AMD EPYC).", "r²SCAN+rVV10 relaxation of a slab in our DFT code, 5 runs (168 to 348 atoms): 97 to 1,770 s each on 16 vCPUs (AMD EPYC, Intel Xeon).", "r²SCAN+rVV10 single point of a slab in our DFT code, 5 runs (168 to 348 atoms): 36 to 159 s each on 16 vCPUs (AMD EPYC, Intel Xeon)."]}